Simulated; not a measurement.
{"material": "amorphous Si₆₉Al₂₄Sc₇ oxynitride with 33% N", "family": "silicate, aluminate and oxynitride glasses", "design": {"Al": 24, "Mg": 0, "Sr": 0, "La": 0, "Y": 0, "Sc": 7, "Ta": 0, "Ti": 0, "nitrogen": 33}, "nominal_atomic_percent": {"Si": 26.71, "Al": 9.29, "Sc": 2.71, "O": 41.07, "N": 20.23}, "method": "One small cell of this glass, which a learned potential quenched from the melt. r²SCAN in the DFT code relaxed the atoms without spin, in a cell whose volume the potential had set, and HSE06 was run on the result. A gap lies between a cell's highest filled and lowest empty levels at Γ, so tail and defect states count. The formation energy is from the elements' crystals and O₂ and N₂ molecules, with no correction. The quench is many orders of magnitude faster than any real melt's, and the glass has no hydrogen or pores, so a deposited film may be denser or lighter. This composition may crystallise, unmix or lose nitrogen when it is really melted.", "check_against_measurements": "None of these values has been checked against measurements.", "atoms_in_the_cell": {"Al": 7, "N": 17, "O": 32, "Sc": 2, "Si": 22}, "shows_crystalline_order": false, "formation_energy_ev_per_atom": -2.253, "r2scan_gap_ev": 3.55, "hse06_gap_ev": 4.723, "relaxation": {"converged": true, "steps": 6, "energy_change_ev": -0.137, "largest_force_left_ev_per_angstrom": 0.039}, "structure_from_the_learned_potential": {"cubic_cell_side_angstrom": 10.003, "positions_angstrom": {"Al": [[5.77, 3.251, 2.393], [8.515, 0.883, 6.219], [3.797, 7.338, 6.028], [7.844, 7.787, 7.036], [4.823, 2.977, 5.323], [0.047, 1.782, 3.632], [0.257, 2.965, 7.457]], "N": [[1.494, 0.697, 3.903], [9.52, 7.115, 7.441], [9.906, 3.59, 3.909], [5.712, 7.338, 1.873], [7.703, 0.185, 1.674], [2.78, 9.855, 6.241], [0.189, 6.296, 4.717], [9.432, 8.3, 0.112], [1.804, 0.122, 1.241], [0.41, 8.675, 5.348], [4.685, 5.985, 9.525], [9.416, 3.711, 9.028], [9.597, 2.223, 1.861], [4.696, 6.444, 4.416], [1.529, 8.796, 8.717], [3.787, 9.185, 3.475], [7.406, 1.946, 9.886]], "O": [[1.542, 3.997, 0.808], [9.194, 4.975, 1.44], [5.336, 1.746, 1.676], [7.39, 3.554, 2.844], [3.521, 5.721, 2.114], [0.728, 4.172, 6.34], [3.742, 2.925, 6.662], [7.201, 6.715, 5.784], [2.371, 4.801, 4.381], [7.802, 9.48, 6.778], [5.878, 9.581, 9.967], [4.175, 3.214, 9.224], [1.747, 2.508, 8.385], [8.513, 0.796, 4.298], [6.742, 7.474, 8.497], [4.923, 8.642, 5.697], [8.829, 8.312, 3.156], [4.536, 3.735, 3.61], [2.203, 6.916, 6.506], [4.936, 6.218, 6.952], [9.882, 0.865, 9.719], [6.017, 4.225, 5.617], [5.55, 4.488, 1.119], [4.98, 1.294, 4.958], [0.301, 1.252, 6.284], [1.421, 8.062, 2.882], [8.305, 2.376, 7.234], [3.567, 0.8, 8.552], [6.434, 9.015, 3.753], [4.073, 8.235, 8.081], [6.609, 4.14, 8.601], [0.852, 6.066, 9.508]], "Sc": [[1.458, 2.125, 0.488], [7.295, 8.239, 0.48]], "Si": [[1.268, 0.122, 5.497], [5.259, 4.359, 9.456], [2.2, 9.541, 2.792], [0.629, 7.164, 6.177], [4.827, 6.1, 1.223], [7.844, 9.61, 3.3], [8.704, 1.312, 0.799], [5.925, 5.806, 5.623], [0.237, 4.719, 0.157], [3.342, 2.365, 8.089], [3.707, 5.199, 3.63], [2.935, 9.418, 7.946], [6.292, 0.894, 0.73], [0.725, 9.44, 0.108], [0.773, 4.689, 4.828], [8.955, 3.752, 2.513], [0.18, 7.778, 3.886], [5.171, 7.085, 8.363], [0.294, 7.46, 8.89], [7.876, 3.088, 8.691], [4.156, 9.926, 5.069], [5.155, 8.038, 3.354]]}}, "structure_relaxed_by_dft": {"cubic_cell_side_angstrom": 10.003, "positions_angstrom": {"Al": [[5.761, 3.232, 2.381], [8.536, 0.873, 6.219], [3.791, 7.322, 5.981], [7.858, 7.783, 7.023], [4.8, 2.957, 5.315], [0.067, 1.794, 3.626], [0.262, 2.98, 7.446]], "N": [[1.514, 0.708, 3.905], [9.531, 7.111, 7.453], [9.89, 3.607, 3.909], [5.688, 7.339, 1.856], [7.693, 0.184, 1.677], [2.795, 9.88, 6.255], [0.178, 6.322, 4.717], [9.434, 8.28, 0.124], [1.827, 0.116, 1.24], [0.418, 8.702, 5.356], [4.709, 5.985, 9.513], [9.45, 3.705, 9.042], [9.586, 2.238, 1.857], [4.699, 6.431, 4.411], [1.526, 8.798, 8.729], [3.788, 9.173, 3.508], [7.403, 1.947, 9.904]], "O": [[1.552, 3.977, 0.833], [9.2, 4.975, 1.439], [5.304, 1.723, 1.677], [7.371, 3.565, 2.824], [3.508, 5.723, 2.108], [0.732, 4.216, 6.355], [3.691, 2.894, 6.625], [7.212, 6.691, 5.781], [2.354, 4.816, 4.383], [7.809, 9.477, 6.773], [5.887, 9.573, 9.964], [4.174, 3.211, 9.172], [1.735, 2.487, 8.379], [8.499, 0.812, 4.297], [6.742, 7.483, 8.492], [4.938, 8.633, 5.719], [8.843, 8.344, 3.165], [4.516, 3.724, 3.601], [2.198, 6.95, 6.472], [4.933, 6.235, 6.942], [9.869, 0.825, 9.733], [5.988, 4.21, 5.632], [5.509, 4.462, 1.101], [5.002, 1.277, 4.962], [0.309, 1.279, 6.271], [1.437, 8.065, 2.882], [8.316, 2.371, 7.244], [3.577, 0.804, 8.566], [6.436, 9.001, 3.743], [4.08, 8.259, 8.107], [6.627, 4.126, 8.604], [0.88, 6.069, 9.534]], "Sc": [[1.41, 2.122, 0.489], [7.304, 8.253, 0.484]], "Si": [[1.286, 0.142, 5.504], [5.261, 4.352, 9.432], [2.208, 9.543, 2.79], [0.617, 7.189, 6.172], [4.816, 6.086, 1.211], [7.848, 9.616, 3.309], [8.7, 1.303, 0.802], [5.929, 5.797, 5.619], [0.268, 4.724, 0.181], [3.32, 2.346, 8.062], [3.684, 5.189, 3.621], [2.931, 9.422, 7.961], [6.293, 0.885, 0.742], [0.734, 9.42, 0.134], [0.739, 4.712, 4.831], [8.944, 3.757, 2.509], [0.198, 7.81, 3.888], [5.168, 7.107, 8.348], [0.306, 7.449, 8.898], [7.906, 3.077, 8.71], [4.164, 9.91, 5.097], [5.154, 8.039, 3.343]]}}, "run_times": ["a learned potential's quench at 7 K/ps in LAMMPS, 4 melts to a run, 4 runs (398 to 403 atoms): 4,368 to 4,485 s each on 4 vCPUs (AMD EPYC).", "a learned potential's quench of 6 small cells in LAMMPS (80 atoms): 397 s on 4 vCPUs (AMD EPYC).", "r²SCAN relaxation, 6 runs (80 to 83 atoms): 21 to 39 s each on 16 vCPUs (AMD EPYC).", "r²SCAN single point, 6 runs (80 to 83 atoms): 6 to 11 s each on 16 vCPUs (AMD EPYC, Intel Xeon).", "HSE06 single point, 6 runs (80 to 83 atoms): 11 to 24 s each on 16 vCPUs (AMD EPYC)."]}